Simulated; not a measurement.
{"formula": "Fr2NaSbCl6", "space_group": "Fm-3m", "property": "band gap", "method": {"name": "HSE06, without phonons or spin–orbit coupling, but for the values that name the coupling", "program": "dft", "known_error": "In our tests on 31 oxides and halides of Zn, Cd, Ga, In, Ge, Sn or Sb, HSE06's gap was nearly always narrower than the measured one, by 0.55 eV on average."}, "notes": ["The change that spin–orbit coupling makes to the gap is from HSE06 made self-consistent with it.", "The remaining notes are on the crystal's structure and ground state.", "Nearly all the compounds of Fr from which the hull is built are copies of like elements' compounds, so a missing competing phase is likelier than usual."], "structure": {"cell": {"a": 10.735}, "sites": [["Fr", "8c", 0.25, 0.25, 0.25], ["Na", "4a", 0, 0, 0], ["Sb", "4b", 0.5, 0.5, 0.5], ["Cl", "24e", 0.2536, 0, 0]], "relaxed_in": "r²SCAN+rVV10", "starting_structure": "a guess, made by putting other elements into another crystal's structure, with its cell estimated from like compounds, by learned potentials and a fit to DFT's volumes"}, "values": {"band_gap_eV": 3.88, "gap_type": "indirect", "valence_top_at": "W", "conduction_bottom_at": "L", "least_direct_gap_eV": 4.08, "least_direct_gap_at": "L", "band_gap_with_spin_orbit_eV": 3.79, "least_direct_gap_with_spin_orbit_eV": 3.98}, "ground_state": {"method": "r²SCAN+rVV10", "program": "dft", "energy_above_hull_meV_per_atom": 0, "band_gap_eV": 3.36, "band_gap_with_spin_orbit_eV": 3.26, "magnetic_order": "none"}, "run_times": {"this_property": ["HSE06 single point with band energies (10 atoms, 16 k-points, bands at 2 k-points): 10 s on 16 vCPUs (Intel Xeon).", "HSE06+SOC single point with band energies (10 atoms, 16 k-points, bands at 2 k-points): 4.8 min on 32 vCPUs (Intel Xeon).", "Together these used 2.6 vCPU-hours."]}}